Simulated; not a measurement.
{"formula": "NaV2SbO8", "space_group": "C2/m", "property": "band gap", "method": {"name": "HSE06, without phonons or spin–orbit coupling, but for the values that name the coupling", "program": "dft"}, "notes": ["HSE06's band edges were sought on its k-mesh, at points where the ground state's bands lie at or near their edges, and where its own levels pointed to a narrower gap. So a place that symmetry doesn't fix is usually taken from those bands, and is only rough.", "The change that spin–orbit coupling makes to the gap is from HSE06 made self-consistent with it.", "Coordinates of k are in the reciprocal axes of the conventional cell."], "values": {"band_gap_eV": 4.24, "gap_type": "indirect", "valence_top_at": "zone-boundary point k = (0, 0, 0.5)", "conduction_bottom_at": "near k = (0.03, 0.6, −0.02)", "least_direct_gap_eV": 4.54, "least_direct_gap_at": "near k = (1, 0.24, 0)", "band_gap_with_spin_orbit_eV": 4.24, "least_direct_gap_with_spin_orbit_eV": 4.54}, "structure": {"cell": {"a": 8.608, "b": 5.671, "c": 6.893, "beta": 90.65}, "sites": [["Na", "2a", 0, 0, 0], ["V", "4i", 0.3602, 0, 0.2736], ["Sb", "2c", 0, 0, 0.5], ["O", "4i", 0.226, 0, 0.4564], ["O", "4i", 0.2772, 0, 0.0648], ["O", "8j", 0.026, 0.2397, 0.7056]], "relaxed_in": "r²SCAN", "starting_structure": "a guess, made by putting other elements into another crystal's structure, and relaxing or resizing it with learned potentials"}, "ground_state": {"method": "r²SCAN", "program": "dft", "energy_above_hull_meV_per_atom": 0, "band_gap_eV": 3.06, "band_gap_with_spin_orbit_eV": 3.06, "magnetic_order": "none"}, "notes_on_the_results": {"on_the_method": {"known_error": "In our tests on 35 oxides of early transition metals to which it gave over 4 eV, HSE06's gap was always wider than the measured one, mostly an edge of absorption, by 1.0 eV on average."}}, "run_times": {"this_property": ["HSE06 single point with band energies, 2 runs (12 atoms): 16 s (36 k-points, bands at 5 k-points) and 22 s (24 k-points, bands at 2 k-points) on 16 vCPUs (Intel Xeon).", "HSE06+SOC single point with band energies (12 atoms, 24 k-points, bands at 2 k-points): 55 s on 16 vCPUs (AMD EPYC).", "Together these used 25 vCPU-minutes."]}}